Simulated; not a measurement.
{"formula": "Na3Sr(BO3)2", "space_group": "P-3m1", "property": "orbital make-up of the electronic states", "method": {"name": "r²SCAN, with Löwdin's projections of the states", "program": "our DFT code", "known_error": "In our tests on 61 crystals, our DFT code and VASP agreed within 0.05 eV on a centre and 1 point on a share nine times in ten, but another choice of orbitals often changes a share by 10 to 60% of itself, and typically moves a centre by 0.1 eV, or by 0.3 for an early metal's d and 0.7 for a metal's p."}, "notes": ["Our DFT code projects the states on free atoms' orbitals, made orthogonal by Löwdin's method, and our own script averages over energy, so counts and shares are approximate.", "A shell's centre is the mean energy of the middle 80% of its filled states, over all its element's atoms, and its marks are the means around their 10% and 90% points. Its count includes its share of the bonds, so a formally empty shell has one too.", "What a shell has below the lowest energy that is counted, as in the 2s bands of N, O and F, is left out, so its count can be short.", "Energies are from the Fermi level, and states are counted down to −12 eV. A shell may have gaps between its marks, so its centre is a mean and needn't be a level. Weight in a distant band can pull a mark far out, and the centre too.", "Densities of states are of both spins, and are converged to about 5%, except beside narrow peaks and in dips. Those at the Fermi level are averaged over about 0.1 eV, so beside a steep edge they take in its tail.", "The rest of the states lies in shells that aren't named, such as most elements' outer s, or in no orbital, as between the atoms. Most metals' empty p shells aren't projected on, so their neighbours' counts and shares take in part of that weight.", "The empty d shell of Sr is projected on for the shares, and not for the counts.", "The d shell of Sr is wide enough to take in part of the neighbours' states, so its weight at the Fermi level can be too high.", "The remaining notes are on the crystal's structure and ground state.", "r²SCAN can give a metal moments that are too large, or that the real one lacks, and can choose the wrong order."], "caution": "The crystal's structure or ground state is in some doubt; see the notes after the results.", "values": {"filled_shells": {"B 2p": {"electrons_per_atom": 1.1, "centre_eV": -4.2, "lower_mark_eV": -4.7, "upper_mark_eV": -3.8}, "O 2p": {"electrons_per_atom": 5.0, "centre_eV": -2.62, "lower_mark_eV": -5.1, "upper_mark_eV": -0.9}}, "states_at_the_fermi_level_per_eV_per_atom": 0.34, "mean_states_per_eV_per_atom_in_ranges_from_the_fermi_level": {"−1.5 to 0 eV": 0.53, "−0.3 to 0 eV": 0.27, "0 to 0.3 eV": 0.22, "0 to 1.5 eV": 0.056}, "shares_at_the_fermi_level_percent": {"O 2p": 97, "Sr 4d": 1, "the rest": 1}, "states_at_the_fermi_level_per_eV_per_atom_of_its_element": {"Sr 4d": 0.058, "B 2p": 0.002, "O 2p": 0.66}}, "structure": {"cell": {"a": 5.394, "c": 6.571}, "sites": [["Na", "1a", 0, 0, 0], ["Na", "2d", "1/3", "2/3", 0.1756], ["Sr", "1b", 0, 0, 0.5], ["B", "2d", "1/3", "2/3", 0.7606], ["O", "6i", 0.1873, 0.8127, 0.7655]], "relaxed_in": "r²SCAN", "starting_structure": "a guess, made by putting other elements into a known structure and scaling its cell"}, "ground_state": {"method": "r²SCAN", "program": "our DFT code", "energy_above_hull_meV_per_atom": 112, "magnetic_order": "ferromagnetic", "kind_of_order_is_decided_in_this_method": false}, "notes_on_the_results": {"notes": ["Within 1.5 eV of the Fermi level the density of states, per eV and atom and averaged over about 0.1 eV, is highest (1.36) at −1.40 eV. It stays above half of that from −2.03 to −1.07 eV, which reaches beyond those 1.5 eV. Within 1.5 eV of the Fermi level it is lowest (0.000) at the upper end of that range.", "The remaining notes are on the crystal's structure and ground state.", "The crystal's relaxation moved far from the starting structure.", "The magnetic order is undecided, since a rougher run with opposed spins, which are slight within the atomic spheres, ended near or below parallel spins and wasn't followed up.", "The ground state's Fermi level lies about 0.5 eV below a gap of about 2.8 eV, with 1 hole between them for every 12 atoms. The crystal's carriers and moments are those of holes in its anions' p bands. A functional without exact exchange spreads such holes too far, and so can a hybrid on the same symmetric structure. A real crystal would probably trap them, on single anions or in bonds between two, and not be a magnetic metal."]}, "run_times": {"this_property": ["Our DFT code, r²SCAN single point with density of states, 2 runs (12 atoms, 384 k-points, 1,960-point k-mesh for the density of states, spin-polarised): 50 to 52 s each on 16 vCPUs (Intel Xeon).", "Of these, the runs added for the analysis of the shells (methods run: r²SCAN) used 14 vCPU-minutes.", "Of these, the runs added for the analysis of the Fermi level (methods run: r²SCAN) used 13 vCPU-minutes.", "A calculation may also rest on runs that weren't added for it."]}}